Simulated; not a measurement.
{"formula": "Rh3CuGa2", "space_group": "P-3m1", "property": "orbital make-up of the electronic states", "method": {"name": "r²SCAN, with Löwdin's projections of the states", "program": "our DFT code", "known_error": "In our tests on 61 crystals, our DFT code and VASP agreed within 0.05 eV on a centre and 1 point on a share nine times in ten, but another choice of orbitals often changes a share by 10 to 60% of itself, and typically moves a centre by 0.1 eV, or by 0.3 for an early metal's d and 0.7 for a metal's p."}, "notes": ["Our DFT code projects the states on free atoms' orbitals, made orthogonal by Löwdin's method, and our own script averages over energy, so counts and shares are approximate.", "A shell's centre is the mean energy of the middle 80% of its filled states, over all its element's atoms, and its marks are the means around their 10% and 90% points. Its count includes its share of the bonds, so a formally empty shell has one too.", "Energies are from the Fermi level, and states are counted down to −12 eV, or −17 for Ga 4s and Ga 4p. A shell may have gaps between its marks, so its centre is a mean and needn't be a level. Weight in a distant band can pull a mark far out, and the centre too.", "Densities of states are of both spins, and are converged to about 5%, except beside narrow peaks and in dips. Those at the Fermi level are averaged over about 0.1 eV, so beside a steep edge they take in its tail.", "The rest of the states lies in shells that aren't named, such as most elements' outer s, or in no orbital, as between the atoms. Most metals' empty p shells aren't projected on, so their neighbours' counts and shares take in part of that weight."], "values": {"filled_shells": {"Rh 4d": {"electrons_per_atom": 8.4, "centre_eV": -2.48, "lower_mark_eV": -4.9, "upper_mark_eV": -0.7}, "Cu 3d": {"electrons_per_atom": 9.7, "centre_eV": -2.46, "lower_mark_eV": -4.0, "upper_mark_eV": -1.0}, "Ga 4s": {"electrons_per_atom": 1.1, "centre_eV": -7.41, "lower_mark_eV": -9.3, "upper_mark_eV": -3.2}, "Ga 4p": {"electrons_per_atom": 2.1, "centre_eV": -4.01, "lower_mark_eV": -7.1, "upper_mark_eV": -1.4}}, "states_at_the_fermi_level_per_eV_per_atom": 0.44, "mean_states_per_eV_per_atom_in_ranges_from_the_fermi_level": {"−1.5 to 0 eV": 1.09, "−0.3 to 0 eV": 0.63, "0 to 0.3 eV": 0.39, "0 to 1.5 eV": 0.3}, "shares_at_the_fermi_level_percent": {"Rh 4d": 72, "Cu 3d": 13, "Ga 4p": 8, "Ga 4s": 2, "the rest": 4}, "states_at_the_fermi_level_per_eV_per_atom_of_its_element": {"Rh 4d": 0.64, "Cu 3d": 0.35, "Ga 4s": 0.022, "Ga 4p": 0.11}}, "structure": {"cell": {"a": 4.203, "c": 5.177}, "sites": [["Rh", "1a", 0, 0, 0], ["Rh", "2d", "1/3", "2/3", 0.3228], ["Cu", "1b", 0, 0, 0.5], ["Ga", "2d", "1/3", "2/3", 0.8158]], "relaxed_in": "r²SCAN", "starting_structure": "a guess, made by putting other elements into another crystal's structure, and relaxing or resizing it with learned potentials"}, "ground_state": {"method": "r²SCAN", "program": "our DFT code", "energy_above_hull_meV_per_atom": 0, "magnetic_order": "none"}, "notes_on_the_results": {"notes": ["Within 1.5 eV of the Fermi level the density of states, per eV and atom and averaged over about 0.1 eV, is highest (2.29) at the lower end of that range. Within 1.5 eV of the Fermi level it is lowest (0.14) at +0.70 eV."]}, "run_times": {"this_property": ["Our DFT code, r²SCAN single point with density of states (6 atoms, 700 k-points, 4,212-point k-mesh for the density of states): 12 s on 16 vCPUs (AMD EPYC)."]}}